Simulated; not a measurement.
{"material": "P6₃/mmc YCuO₂(10-10) on Fdd2 Au₂O₃(100)", "family": "junctions of semiconductors and insulators", "design": {"substrate": "Au2O3", "film": "YCuO2", "fit": 1}, "method": "One abrupt interface between two stoichiometric slabs in vacuum, at 0 K, with the film strained to the substrate. Indices are on the axes of each space group's standard setting. Each crystal was relaxed beforehand in r²SCAN+rVV10 in VASP. The learned potential PET-MAD ranked its faces and endings, and with D3 chose the arrangement, and but for magnetic metals and some other magnets set the film's thinning and inner displacements and each slab's far face, which DFT holds as they are. r²SCAN+rVV10 in our DFT code (PAW, 480 eV, dipole correction) relaxed up to 6 Å on each side of the interface, and the same atoms of each slab alone, for up to three pairs of endings. The values are those of the pair with the highest work of separation less the cost of its two cuts, which is the potential's less what the bare slabs gain in DFT. Band edges are those of the unstrained bulk crystals in HSE06, plus any spin–orbit shift from r²SCAN in VASP, lined up by the atoms' potentials in each slab's middle, and followed to the interface along any field there.", "check_against_measurements": {"summary": "The valence offsets were compared with published measurements on 103 pairs, whatever face was measured, and the conduction offsets on 40, many of them derived from measured gaps. They were 0.91 and 0.93 eV off (root mean square). Half of the valence offsets were within 0.38 eV, but 19 missed by over 1 eV, and the worst by 3.9 eV. Sorted afterwards, those with a face that is said to be made neutral by a partly filled plane, or with a warning of a field, did no better than predicting no change, and those with a gap of over 6 eV were about 1.2 eV off. The work and the dipole are unchecked. About a fifth of the library was added after this comparison: most of its magnets, ordered alloys and semimetals, every crystal of over 24 atoms, and those with Pr, Nd or a noble gas.", "properties": {"valence offset": {"bar": "missed, with a mean error in a change of 0.92 eV, against a bar of 0.35 and 1.76 for predicting no change", "least_change_taken_as_resolved": "0.95 eV"}, "conduction offset": {"bar": "missed, with a mean error in a change of 0.70 eV, against a bar of 0.35 and 1.42 for predicting no change", "least_change_taken_as_resolved": "0.95 eV"}}}, "known_limit": "Our DFT code often warns that a k-mesh, which is shifted off Γ, lacks the crystal's symmetry. For 107 bulk crystals with that warning, the HSE06 gaps were within 0.1 eV of VASP's. Its effect on the slabs is untested.", "warnings": ["Nothing tests how far the two crystals would react in time, or whether this interface could be grown. Other faces, endings or oxygen contents can give very different values."], "caution": "Some of these results are doubtful; see the notes after them.", "substrate": {"formula": "Au2O3", "space_group": "Fdd2", "lattice_lengths_A": [10.542, 12.862, 3.847], "face": "(100)", "cells_in_the_ending": 1, "outer_planes_before_relaxing": "Au, O₂ at 1.1 Å, O at 1.4 Å, Au₂ at 2.6 Å (the cut goes through a plane of Au₂, and leaves it partly filled, with Au)", "on_the_relaxed_bare_face": "each element's outermost atom lies at a depth of 0.0 Å for Au and 0.1 Å for O", "hse06_gap_eV": 2.5, "r2scan_rvv10_gap_without_spin_orbit_coupling_eV": 1.28, "spin_orbit_coupling_included": true, "bare_ionisation_energy_eV": 7.67, "bare_electron_affinity_eV": 5.17}, "film": {"formula": "YCuO2", "space_group": "P6_3/mmc", "lattice_lengths_A": [3.519, 3.519, 11.347], "face": "(10-10)", "cells_in_the_ending": 1, "outer_planes_before_relaxing": "CuO₂, Y₂ at 1.0 Å, CuO₂ at 2.0 Å", "on_the_relaxed_bare_face": "each element's outermost atom lies at a depth of 0.0 Å for O, 0.0 Å for Cu and 1.1 Å for Y", "note": "The lattice lengths are the unstrained crystal's, and the bare levels the strained film's.", "hse06_gap_eV": 3.93, "r2scan_rvv10_gap_without_spin_orbit_coupling_eV": 2.94, "spin_orbit_coupling_included": true, "bare_ionisation_energy_eV": 6.14, "bare_electron_affinity_eV": 2.21}, "fit": "2 cells of YCuO₂(10-10) on 3 of Au₂O₃(100), with [1-210] along [011], in 74.2 Å² and 231 atoms; the film is strained by −2.5% and −4.7% in the plane and +3.0% along its normal", "values": {"valence_offset_eV": 0.7, "conduction_offset_eV": 2.13, "work_of_separation_J_per_m2": 1.5, "shortest_distance_across_A": 1.83, "interface_dipole_eV": -0.83, "alignment": "staggered (type II), with the lower conduction edge in Au₂O₃ and the higher valence edge in YCuO₂"}, "standard_errors": {}, "definitions": {"valence_offset_eV": "The film's valence edge less the substrate's.", "conduction_offset_eV": "The film's conduction edge less the substrate's.", "work_of_separation_J_per_m2": "The energy to part the interface into two relaxed slabs, with the film still strained.", "shortest_distance_across_A": "The shortest distance between an atom of the substrate and one of the film.", "interface_dipole_eV": "How far joining raises the film's levels against the substrate's, from where a common vacuum level puts them."}, "search": ["the learned potential PET-MAD, with D3's dispersion, relaxed 32 placings, and has a work of separation of 1.62 J/m² for this one", "Au₂O₃ ends, before relaxing and in one cell of its face, in Au, O₂ at 1.1 Å, O at 1.4 Å, Au₂ at 2.6 Å (the cut goes through a plane of Au₂, and leaves it partly filled, with Au)", "YCuO₂ ends, before relaxing and in one cell of its face, in CuO₂, Y₂ at 1.0 Å, CuO₂ at 2.0 Å"], "other_endings": [], "bonding": "shortest distance across 1.83 Å (Cu–O, the film's atom first); contacts within 1.17 times their covalent radii and 0.7 Å of both atoms' shortest: Cu–O 2.7 per nm² at 1.83–1.90 Å, O–Au 2.7 per nm² at 1.95–2.00 Å, Y–O 5.4 per nm² at 2.21–2.43 Å, Y–Au 2.7 per nm² at 2.80–3.11 Å", "structure": {"cell_A": [[-1.923, 6.431, 0.0], [-11.54, 0.0, 0.0], [0.0, 0.0, 56.0]], "symbols": "Au O O O Au Au O O O Au Au O O O Au Au O O O Au Au O O O Au Au O O O Au Au O O O Au Au O O O Au Au O O O Au Au O O O Au Au O O O Au Au O O O Au Au O O O Au Au O O O Au Au O O O Au Au O O O Au Au O O O Au Au O O O Au Au O O O Au Au O O O Au Au O O O Au Au O O O Au Au O O O Au Au O O O Au Au O O O Au Au O O O Au Au O O O Au Cu O O Y Y Cu O O Cu O O Y Y Cu O O Cu O O Y Y Cu O O Cu O O Y Y Cu O O Cu O O Y Y Cu O O Cu O O Y Y Cu O O Cu O O Y Y Cu O O Cu O O Y Y Cu O O Cu O O Y Y Cu O O Cu O O Y Y Cu O O Cu O O Y Y Cu O O Cu O O Y Y Cu O O", "substrate_atoms": 135, "positions_from_the_learned_potential_A": [[-3.45, 2.21, 7.48], [-3.22, 4.19, 7.69], [-7.5, 0.24, 7.83], [-5.37, 2.2, 8.03], [-5.73, 3.92, 9.15], [-4.93, 0.56, 9.29], [-2.4, 5.42, 10.35], [-4.51, 3.25, 10.58], [-6.3, 1.06, 10.76], [-4.85, 5.86, 11.81], [-5.78, 2.64, 11.94], [-5.29, 4.27, 13.0], [-5.51, 0.0, 13.19], [-3.36, 2.16, 13.38], [-3.87, 3.8, 14.43], [-6.75, 0.59, 14.59], [-4.33, 5.37, 15.64], [-6.47, 3.22, 15.83], [-4.33, 1.06, 16.02], [-2.91, 5.84, 17.06], [-3.87, 2.63, 17.23], [-3.36, 4.27, 18.27], [-7.43, 0.0, 18.46], [-5.29, 2.16, 18.65], [-5.79, 3.8, 19.7], [-4.83, 0.59, 19.86], [-2.4, 5.37, 20.91], [-4.55, 3.22, 21.1], [-6.25, 1.06, 21.29], [-4.83, 5.84, 22.33], [-5.79, 2.63, 22.5], [-5.29, 4.27, 23.54], [-5.51, 0.0, 23.73], [-3.36, 2.16, 23.93], [-3.87, 3.8, 25.01], [-6.78, 0.58, 25.06], [-4.31, 5.4, 26.23], [-6.55, 3.25, 26.43], [-4.28, 1.01, 26.64], [-3.06, 5.88, 27.8], [-3.9, 2.55, 27.84], [-3.72, 4.28, 28.91], [-7.22, 0.0, 28.75], [-5.23, 2.28, 29.44], [-5.66, 4.23, 29.32], [-11.14, 2.21, 7.48], [-10.92, 4.19, 7.69], [-3.65, 0.24, 7.83], [-1.53, 2.2, 8.03], [-1.89, 3.92, 9.15], [-1.09, 0.56, 9.29], [-10.1, 5.42, 10.35], [-12.2, 3.25, 10.58], [-2.45, 1.06, 10.76], [-12.54, 5.86, 11.81], [-1.94, 2.64, 11.94], [-1.44, 4.27, 13.0], [-1.66, 0.0, 13.19], [-11.06, 2.16, 13.38], [-11.56, 3.8, 14.43], [-2.91, 0.59, 14.59], [-12.02, 5.37, 15.64], [-2.62, 3.22, 15.83], [-0.48, 1.06, 16.02], [-10.6, 5.84, 17.06], [-11.56, 2.63, 17.23], [-11.06, 4.27, 18.27], [-3.59, 0.0, 18.46], [-1.44, 2.16, 18.65], [-1.94, 3.8, 19.7], [-0.98, 0.59, 19.86], [-10.1, 5.37, 20.91], [-12.24, 3.22, 21.1], [-2.4, 1.06, 21.29], [-12.52, 5.84, 22.33], [-1.94, 2.63, 22.5], [-1.44, 4.27, 23.54], [-1.66, 0.0, 23.73], [-11.06, 2.16, 23.93], [-11.58, 3.77, 24.97], [-2.89, 0.59, 25.15], [-12.06, 5.32, 26.2], [-2.66, 3.18, 26.45], [-0.44, 1.0, 26.72], [-10.54, 5.79, 27.52], [-11.39, 2.57, 27.82], [-10.7, 4.22, 28.77], [-6.07, 6.18, 29.43], [-1.05, 2.21, 29.44], [-1.58, 4.13, 29.7], [-7.29, 2.21, 7.48], [-7.07, 4.19, 7.69], [-11.35, 0.24, 7.83], [-9.22, 2.2, 8.03], [-9.58, 3.92, 9.15], [-8.78, 0.56, 9.29], [-6.25, 5.42, 10.35], [-8.35, 3.25, 10.58], [-10.14, 1.06, 10.76], [-8.7, 5.86, 11.81], [-9.63, 2.64, 11.94], [-9.14, 4.27, 13.0], [-9.36, 0.0, 13.19], [-7.21, 2.16, 13.38], [-7.72, 3.8, 14.43], [-10.6, 0.59, 14.59], [-8.17, 5.37, 15.64], [-10.32, 3.22, 15.83], [-8.17, 1.06, 16.02], [-6.75, 5.84, 17.06], [-7.72, 2.63, 17.23], [-7.21, 4.27, 18.27], [-11.28, 0.0, 18.46], [-9.14, 2.16, 18.65], [-9.64, 3.8, 19.7], [-8.68, 0.59, 19.86], [-6.25, 5.37, 20.91], [-8.39, 3.22, 21.1], [-10.1, 1.06, 21.29], [-8.68, 5.84, 22.33], [-9.64, 2.63, 22.5], [-9.14, 4.27, 23.54], [-9.36, 0.0, 23.73], [-7.21, 2.16, 23.93], [-7.71, 3.81, 24.95], [-10.63, 0.55, 25.15], [-8.23, 5.4, 26.1], [-10.29, 3.15, 26.31], [-8.26, 0.97, 26.4], [-7.06, 5.93, 27.66], [-7.91, 2.46, 27.65], [-7.7, 4.14, 28.77], [-2.06, 6.11, 29.55], [-9.22, 1.58, 28.94], [-9.18, 3.94, 30.09], [-2.05, 0.41, 48.5], [-5.7, 6.32, 48.51], [-0.33, 0.93, 48.52], [-5.96, 4.49, 47.44], [-12.57, 5.97, 47.44], [-9.27, 5.23, 46.33], [-7.57, 5.76, 46.41], [-10.97, 4.7, 46.41], [-3.49, 5.23, 45.35], [-5.19, 4.72, 45.38], [-1.8, 5.74, 45.37], [-6.66, 6.03, 44.33], [-10.9, 1.22, 44.33], [-7.82, 0.41, 43.25], [-6.13, 0.94, 43.24], [-11.44, 6.31, 43.24], [-2.05, 0.41, 42.26], [-5.67, 6.31, 42.27], [-0.35, 0.94, 42.27], [-6.14, 4.43, 41.19], [-12.39, 6.03, 41.19], [-9.26, 5.23, 40.11], [-7.57, 5.76, 40.1], [-10.96, 4.7, 40.1], [-3.49, 5.23, 39.12], [-5.19, 4.7, 39.13], [-1.8, 5.76, 39.13], [-6.62, 6.04, 38.05], [-10.94, 1.21, 38.05], [-7.82, 0.41, 36.98], [-6.13, 0.94, 36.97], [-11.44, 6.31, 36.97], [-2.08, 0.41, 36.07], [-5.64, 6.2, 36.03], [-0.44, 1.04, 36.08], [-6.07, 4.34, 34.86], [-12.61, 6.1, 34.96], [-9.27, 5.31, 34.16], [-7.54, 5.66, 33.93], [-11.01, 4.88, 34.05], [-3.61, 5.15, 32.82], [-5.27, 4.49, 32.68], [-2.0, 5.95, 32.87], [-6.89, 5.79, 31.71], [-11.59, 1.29, 31.19], [-8.17, 0.68, 30.13], [-6.77, 0.48, 31.37], [-9.49, 0.59, 31.44], [-3.01, 3.63, 48.5], [-4.74, 3.1, 48.51], [-1.29, 4.14, 48.52], [-5.0, 1.27, 47.44], [-11.6, 2.76, 47.44], [-8.31, 2.01, 46.33], [-6.61, 2.54, 46.41], [-10.0, 1.48, 46.41], [-2.53, 2.02, 45.35], [-4.23, 1.5, 45.38], [-0.83, 2.53, 45.37], [-5.7, 2.82, 44.33], [-11.86, 4.43, 44.33], [-8.78, 3.62, 43.25], [-7.09, 4.16, 43.24], [-10.48, 3.09, 43.24], [-3.01, 3.62, 42.26], [-4.71, 3.1, 42.27], [-1.32, 4.15, 42.27], [-5.18, 1.21, 41.19], [-11.43, 2.82, 41.19], [-8.3, 2.01, 40.11], [-6.61, 2.55, 40.1], [-10.0, 1.48, 40.1], [-2.53, 2.02, 39.12], [-4.23, 1.49, 39.13], [-0.83, 2.54, 39.13], [-5.66, 2.82, 38.05], [-11.91, 4.43, 38.05], [-8.78, 3.62, 36.98], [-7.09, 4.16, 36.97], [-10.48, 3.09, 36.97], [-3.03, 3.61, 36.05], [-4.69, 3.04, 36.03], [-1.36, 4.18, 36.06], [-5.01, 1.14, 34.88], [-11.52, 2.88, 34.88], [-8.12, 1.79, 34.6], [-6.53, 2.38, 33.97], [-9.89, 1.59, 34.22], [-2.64, 2.08, 32.84], [-4.25, 1.29, 32.69], [-0.97, 2.71, 32.85], [-5.9, 2.46, 31.73], [-11.75, 4.92, 32.01], [-9.11, 2.38, 32.56], [-7.83, 3.65, 31.53], [-10.48, 3.27, 31.39]], "relaxed_positions_A": [[-3.45, 2.21, 7.48], [-3.22, 4.19, 7.69], [-7.5, 0.24, 7.83], [-5.37, 2.2, 8.03], [-5.73, 3.92, 9.15], [-4.93, 0.56, 9.29], [-2.4, 5.42, 10.35], [-4.51, 3.25, 10.58], [-6.3, 1.06, 10.76], [-4.85, 5.86, 11.81], [-5.78, 2.64, 11.94], [-5.29, 4.27, 13.0], [-5.51, 0.0, 13.19], [-3.36, 2.16, 13.38], [-3.87, 3.8, 14.43], [-6.75, 0.59, 14.59], [-4.33, 5.37, 15.64], [-6.47, 3.22, 15.83], [-4.33, 1.06, 16.02], [-2.91, 5.84, 17.06], [-3.87, 2.63, 17.23], [-3.36, 4.27, 18.27], [-7.43, 0.0, 18.46], [-5.29, 2.16, 18.65], [-5.79, 3.8, 19.7], [-4.83, 0.59, 19.86], [-2.4, 5.37, 20.91], [-4.55, 3.22, 21.1], [-6.25, 1.06, 21.29], [-4.83, 5.84, 22.33], [-5.79, 2.63, 22.5], [-5.29, 4.27, 23.54], [-5.51, 0.0, 23.73], [-3.36, 2.16, 23.93], [-3.86, 3.81, 24.99], [-6.8, 0.57, 25.05], [-4.3, 5.4, 26.19], [-6.58, 3.24, 26.46], [-3.84, 0.92, 26.91], [-3.11, 5.9, 27.79], [-3.87, 2.66, 27.85], [-3.88, 4.42, 28.88], [-7.18, -0.26, 28.76], [-5.29, 2.38, 29.33], [-5.84, 4.31, 29.19], [-11.14, 2.21, 7.48], [-10.92, 4.19, 7.69], [-3.65, 0.24, 7.83], [-1.53, 2.2, 8.03], [-1.89, 3.92, 9.15], [-1.09, 0.56, 9.29], [-10.1, 5.42, 10.35], [-12.2, 3.25, 10.58], [-2.45, 1.06, 10.76], [-12.54, 5.86, 11.81], [-1.94, 2.64, 11.94], [-1.44, 4.27, 13.0], [-1.66, 0.0, 13.19], [-11.06, 2.16, 13.38], [-11.56, 3.8, 14.43], [-2.91, 0.59, 14.59], [-12.02, 5.37, 15.64], [-2.62, 3.22, 15.83], [-0.48, 1.06, 16.02], [-10.6, 5.84, 17.06], [-11.56, 2.63, 17.23], [-11.06, 4.27, 18.27], [-3.59, 0.0, 18.46], [-1.44, 2.16, 18.65], [-1.94, 3.8, 19.7], [-0.98, 0.59, 19.86], [-10.1, 5.37, 20.91], [-12.24, 3.22, 21.1], [-2.4, 1.06, 21.29], [-12.52, 5.84, 22.33], [-1.94, 2.63, 22.5], [-1.44, 4.27, 23.54], [-1.66, 0.0, 23.73], [-11.06, 2.16, 23.93], [-11.59, 3.76, 24.97], [-2.85, 0.6, 25.16], [-12.08, 5.29, 26.2], [-2.64, 3.23, 26.43], [-0.43, 0.98, 26.71], [-10.54, 5.68, 27.5], [-11.39, 2.52, 27.83], [-10.71, 4.13, 28.8], [-6.29, 6.25, 29.53], [-1.04, 2.2, 29.45], [-1.64, 4.11, 29.69], [-7.29, 2.21, 7.48], [-7.07, 4.19, 7.69], [-11.35, 0.24, 7.83], [-9.22, 2.2, 8.03], [-9.58, 3.92, 9.15], [-8.78, 0.56, 9.29], [-6.25, 5.42, 10.35], [-8.35, 3.25, 10.58], [-10.14, 1.06, 10.76], [-8.7, 5.86, 11.81], [-9.63, 2.64, 11.94], [-9.14, 4.27, 13.0], [-9.36, 0.0, 13.19], [-7.21, 2.16, 13.38], [-7.72, 3.8, 14.43], [-10.6, 0.59, 14.59], [-8.17, 5.37, 15.64], [-10.32, 3.22, 15.83], [-8.17, 1.06, 16.02], [-6.75, 5.84, 17.06], [-7.72, 2.63, 17.23], [-7.21, 4.27, 18.27], [-11.28, 0.0, 18.46], [-9.14, 2.16, 18.65], [-9.64, 3.8, 19.7], [-8.68, 0.59, 19.86], [-6.25, 5.37, 20.91], [-8.39, 3.22, 21.1], [-10.1, 1.06, 21.29], [-8.68, 5.84, 22.33], [-9.64, 2.63, 22.5], [-9.14, 4.27, 23.54], [-9.36, 0.0, 23.73], [-7.21, 2.16, 23.93], [-7.72, 3.82, 24.98], [-10.62, 0.54, 25.15], [-8.28, 5.43, 26.11], [-10.3, 3.11, 26.3], [-8.28, 0.91, 26.39], [-7.35, 6.39, 27.76], [-7.92, 2.37, 27.65], [-7.76, 3.98, 28.8], [-2.09, 6.09, 29.52], [-9.2, 1.46, 28.9], [-9.18, 3.78, 30.13], [-2.06, 0.4, 48.49], [-5.7, 6.31, 48.5], [-0.33, 0.92, 48.51], [-5.97, 4.48, 47.43], [-12.57, 5.97, 47.43], [-9.27, 5.22, 46.32], [-7.57, 5.75, 46.4], [-10.97, 4.69, 46.4], [-3.5, 5.22, 45.34], [-5.2, 4.71, 45.36], [-1.8, 5.73, 45.36], [-6.67, 6.03, 44.32], [-10.91, 1.21, 44.32], [-7.83, 0.4, 43.24], [-6.13, 0.93, 43.23], [-11.45, 6.3, 43.23], [-2.06, 0.4, 42.25], [-5.68, 6.3, 42.26], [-0.36, 0.93, 42.26], [-6.14, 4.42, 41.18], [-12.39, 6.03, 41.18], [-9.27, 5.22, 40.1], [-7.57, 5.76, 40.09], [-10.97, 4.69, 40.09], [-3.5, 5.22, 39.11], [-5.2, 4.7, 39.12], [-1.8, 5.75, 39.12], [-6.62, 6.03, 38.04], [-10.95, 1.2, 38.04], [-7.83, 0.4, 36.96], [-6.13, 0.93, 36.95], [-11.45, 6.3, 36.95], [-2.08, 0.41, 36.07], [-5.63, 6.18, 36.02], [-0.45, 1.05, 36.06], [-6.09, 4.31, 34.87], [-12.64, 6.09, 34.94], [-9.31, 5.35, 34.15], [-7.56, 5.65, 33.96], [-11.03, 4.89, 34.03], [-3.62, 5.16, 32.78], [-5.29, 4.48, 32.67], [-2.0, 5.94, 32.84], [-6.95, 5.76, 31.76], [-11.59, 1.25, 31.19], [-8.11, 0.66, 30.14], [-6.76, 0.53, 31.4], [-9.48, 0.54, 31.39], [-3.02, 3.62, 48.49], [-4.74, 3.1, 48.5], [-1.3, 4.14, 48.51], [-5.01, 1.27, 47.43], [-11.61, 2.75, 47.43], [-8.31, 2.01, 46.32], [-6.61, 2.54, 46.4], [-10.01, 1.48, 46.4], [-2.54, 2.01, 45.34], [-4.24, 1.5, 45.36], [-0.84, 2.52, 45.36], [-5.7, 2.81, 44.32], [-11.87, 4.42, 44.32], [-8.79, 3.61, 43.24], [-7.09, 4.15, 43.23], [-10.48, 3.08, 43.23], [-3.02, 3.62, 42.25], [-4.72, 3.09, 42.26], [-1.32, 4.14, 42.26], [-5.18, 1.21, 41.18], [-11.43, 2.81, 41.18], [-8.31, 2.01, 40.1], [-6.61, 2.54, 40.09], [-10.0, 1.48, 40.09], [-2.54, 2.01, 39.11], [-4.23, 1.48, 39.12], [-0.84, 2.54, 39.12], [-5.66, 2.81, 38.04], [-11.91, 4.42, 38.04], [-8.79, 3.61, 36.96], [-7.09, 4.15, 36.95], [-10.48, 3.08, 36.95], [-3.03, 3.6, 36.03], [-4.68, 3.03, 36.02], [-1.37, 4.18, 36.04], [-4.99, 1.13, 34.88], [-11.52, 2.88, 34.87], [-8.08, 1.66, 34.64], [-6.54, 2.35, 33.96], [-9.86, 1.58, 34.2], [-2.65, 2.04, 32.81], [-4.26, 1.26, 32.67], [-0.98, 2.68, 32.86], [-5.83, 2.48, 31.71], [-11.77, 4.88, 31.98], [-9.07, 2.44, 32.68], [-7.83, 3.58, 31.59], [-10.48, 3.22, 31.48]], "largest_force_eV_per_A": 0.043}, "notes_on_the_results": {"warnings": ["Alone, the slab of Au₂O₃ has states deep in its gap, as a face that isn't fully reconstructed does. Its bare levels, the dipole and the work may therefore be far from a real surface's, and so may the line-up where the crystals hardly bond.", "The slab of YCuO₂ carries a field, by which its levels are put 0.12 eV higher at the interface than in its middle. The values are less sure for that.", "In the slab of YCuO₂, the elements' potentials have shifted from the bulk's by amounts that differ by 0.46 eV, and their mean places its edges.", "The joined cell has next to no gap in r²SCAN, so the offsets depend on how the states there are filled.", "The joined cell has rearranged, moving an atom of Cu in YCuO₂ by 2.3 Å, and another search could end elsewhere.", "The crystals have begun to react or mix, and the values include that. These atoms have lost at least half of their shortest bonds to their own crystal, and are bonded to the other: 1 O of Au₂O₃ (from Au to Cu)."]}, "run_times": ["structure search with the learned potential PET-MAD and D3 (231 atoms): 682 s on 16 vCPUs (AMD EPYC).", "r²SCAN+rVV10 potentials and edges of a bulk crystal in our DFT code, 2 runs (8 to 10 atoms): 6 to 10 s each on 16 vCPUs (AMD EPYC).", "HSE06 band edges of a bulk crystal in our DFT code, 2 runs (8 to 10 atoms): 12 to 13 s each on 16 vCPUs (AMD EPYC).", "r²SCAN+rVV10 relaxation of a slab in our DFT code, 3 runs (96 to 231 atoms): 304 to 2,668 s each on 16 vCPUs (Intel Xeon).", "r²SCAN+rVV10 single point of a slab in our DFT code, 3 runs (96 to 231 atoms): 36 to 602 s each on 16 vCPUs (AMD EPYC, Intel Xeon)."]}